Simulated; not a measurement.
{"property": "segregation of a dopant, solute or vacancy to a planar fault", "host": "WSi2", "host_structure": "C11b", "fault": "stacking fault on (1 1 0), with a shift of 1/4[1 -1 1]", "guest": "S on a site of Si", "series": ["Guests on sites of Si at the stacking fault on (1 1 0), with a shift of 1/4[1 -1 1] in C11b WSi2"], "definition": "A segregation energy is that of the cell with the guest at a site, less that with it at the reference, 12.5 Å from the fault's middle. A negative one means that the fault binds the guest.", "method": "r²SCAN, with plane waves and PAW, in a fixed periodic cell of 132 sites, in which the faults lie 25 Å apart and the guest 9.0 Å from its images. The learned potential PET-MAD, which knows no charge, relaxed 15 starts, with the guest or its neighbours pushed off each site. r²SCAN relaxed every atom, from each ideal site, keeping each start's symmetry. The plane waves faded out smoothly about a cutoff of 330 eV, with Gaussian smearing of 0.2 eV, and energies are taken to zero width. It was relaxed on 3×3×1 k-points, and its energy is on 8×8×2. The DFT code's search for lower electronic states ran on each final structure, on the coarser mesh, and included magnetic ones. PBEsol and RPBE repeated the main sites as single points on r²SCAN's structures, at 330 and 330 eV. The structures were scaled by 0.999 for PBEsol and 1.011 for RPBE, which brings the pure host to that functional's own volume. There is no spin–orbit coupling, and no vibration or temperature. Neighbours are listed out to 3.15 Å, or to 1.22 times the nearest one's distance if that is more.", "known_errors": "These segregation energies haven't been checked against measurements. Wider or longer cells, or denser k-meshes, moved the energies of ten substitutional solutes in nonmagnetic elemental metals by 0.005 eV (5%) on average, and at most by 0.02. Larger cells weren't tried in compounds. A search with three times the starts and no symmetry changed one of 13 cases drawn at random, none of them an interstitial, by over 0.01 eV. That was Ni in TiN, by 0.06, which can leave its site in several directions. A metal's expansion is an estimate, corrected by the finer mesh's stress and a guessed stiffness, and can differ by 0.05 Å from its relaxed structure's.", "segregation_energy_on_the_site_nearest_the_fault's_middle_eV": {"r2SCAN": 0.39, "PBEsol": 0.366, "RPBE": 0.338}, "agreement": "The methods agree on the sign. They span 0.052, or 14% of their mean size.", "lowest_site_near_the_fault": {"height_ang": -3.38, "segregation_energy_eV": {"r2SCAN": 0.02, "PBEsol": 0.023, "RPBE": 0.014}}, "sites": [{"height_ang": 1.11, "segregation_energy_eV": {"r2SCAN": 0.39, "PBEsol": 0.366, "RPBE": 0.338}, "r2SCAN": {"without_the_guest": {"neighbours_ang": "2 Si at 2.577, 2 W at 2.591, 2 W at 2.609, 1 Si at 2.612, 1 Si at 2.622, 1 Si at 2.634, 1 W at 2.636", "bader_charge_e": -0.04}, "neighbours_ang": "1 W at 2.507, 1 W at 2.529, 1 W at 2.548, 1 Si at 2.631, 1 W at 2.642, 3 Si at 2.675, 1 W at 2.706, 1 Si at 2.718", "move_off_the_site_ang": 0.08, "bader_charge_e": -0.9, "segregation_on_the_coarser_mesh_eV": 0.409}}, {"height_ang": -3.38, "segregation_energy_eV": {"r2SCAN": 0.02, "PBEsol": 0.023, "RPBE": 0.014}, "r2SCAN": {"without_the_guest": {"neighbours_ang": "1 Si at 2.577, 2 W at 2.603, 3 W at 2.612, 1 Si at 2.612, 1 Si at 2.625, 2 Si at 2.632", "bader_charge_e": -0.04}, "neighbours_ang": "1 W at 2.544, 1 W at 2.574, 1 W at 2.586, 1 W at 2.599, 1 W at 2.604, 1 Si at 2.636, 1 Si at 2.689, 2 Si at 2.697, 1 Si at 2.702", "move_off_the_site_ang": 0.02, "bader_charge_e": -0.88, "segregation_on_the_coarser_mesh_eV": 0.037}}, {"height_ang": -5.65, "segregation_energy_eV": {"r2SCAN": 0.054}, "r2SCAN": {"without_the_guest": {"neighbours_ang": "1 Si at 2.570, 3 W at 2.608, 2 W at 2.617, 4 Si at 2.631", "bader_charge_e": -0.03}, "neighbours_ang": "1 W at 2.556, 1 W at 2.580, 1 W at 2.586, 2 W at 2.607, 1 Si at 2.631, 1 Si at 2.690, 2 Si at 2.699, 1 Si at 2.707", "move_off_the_site_ang": 0.02, "bader_charge_e": -0.89, "segregation_on_the_coarser_mesh_eV": 0.066}}, {"height_ang": -10.19, "segregation_energy_eV": {"r2SCAN": 0.006}, "r2SCAN": {"without_the_guest": {"neighbours_ang": "1 Si at 2.577, 5 W at 2.612, 4 Si at 2.629", "bader_charge_e": -0.04}, "neighbours_ang": "1 W at 2.576, 3 W at 2.583, 1 W at 2.606, 1 Si at 2.638, 3 Si at 2.695, 1 Si at 2.701", "move_off_the_site_ang": 0.02, "bader_charge_e": -0.89, "segregation_on_the_coarser_mesh_eV": 0.006}}, {"height_ang": 12.46, "role": "the reference", "stands_at_eV": 0.0, "r2SCAN": {"without_the_guest": {"neighbours_ang": "1 Si at 2.577, 5 W at 2.612, 4 Si at 2.628", "bader_charge_e": -0.04}, "neighbours_ang": "4 W at 2.580, 1 W at 2.607, 1 Si at 2.638, 4 Si at 2.697", "move_off_the_site_ang": 0.02, "bader_charge_e": -0.89}}], "relaxation_volume_at_the_reference_from_the_cell's_pressure_r2SCAN_ang3": 1.3, "clean_fault_r2SCAN": {"energy_mJ_per_m2": 518, "expansion_along_the_normal_ang": -0.06, "volume_for_each_site_ang3": 13.38}, "perfect_crystal_r2SCAN": {"space_group": "I4/mmm (139)", "unstrained_cell_to_which_the_indices_refer": {"a_ang": 3.211, "b_ang": 3.211, "c_ang": 7.804, "alpha": 90.0, "beta": 90.0, "gamma": 90.0}, "bulk_modulus_at_fixed_shape_and_sites_GPa": 237}, "structures_r2SCAN": {"about": "The atoms are those nearest the guest, in Å from it, with z along the fault's normal.", "cell_ang": [[9.029, 0.0, 0.0], [4.46, 7.85, 0.0], [-2.257, 0.0, 24.918]], "at_a_height_of_1.11_ang": ["S 0.000 0.000 0.000", "W 0.002 1.237 -2.181", "W -2.210 1.229 0.048", "W 2.218 1.254 0.045", "Si -0.033 2.631 0.046", "W 0.007 -2.641 0.051", "Si -2.290 -1.378 0.067", "Si 0.000 -1.400 -2.279", "Si 2.293 -1.380 0.047", "W -1.140 -0.712 2.349", "Si 1.137 0.613 2.391", "Si -2.244 -0.082 -2.203", "Si 2.278 -0.075 -2.203", "Si -1.154 1.909 2.328", "Si 1.125 -2.013 2.309", "Si 2.228 2.568 -2.190", "Si -2.295 2.570 -2.189", "W 1.106 3.217 2.304", "W -2.230 -2.680 -2.197", "W 2.268 -2.673 -2.193", "Si -3.382 0.600 2.321", "W 3.384 -0.700 2.296", "Si -1.102 -3.317 2.320", "Si -0.002 3.856 -2.200", "Si 2.251 3.867 0.048", "Si -2.272 3.860 0.043", "Si -4.493 -0.055 0.053", "Si 3.359 1.908 2.313", "Si -3.386 -2.017 2.327", "Si -0.014 -0.062 4.607"], "at_the_reference": ["S 0.000 0.000 0.000", "W -1.092 -0.635 -2.247", "W -1.092 -0.636 2.249", "W 0.041 -2.582 0.001", "W -2.225 1.311 0.001", "W 2.253 1.311 0.001", "Si -2.280 -1.327 0.001", "Si 0.004 2.696 0.001", "Si 2.346 -1.329 0.001", "Si 1.176 0.684 -2.330", "Si 1.176 0.684 2.332", "Si 1.164 -1.960 -2.278", "Si -1.129 1.980 2.279", "Si -1.129 1.981 -2.278", "Si 1.164 -1.960 2.279", "Si -1.076 -3.252 -2.273", "Si -3.359 0.672 -2.273", "Si -1.076 -3.253 2.274", "Si -3.359 0.671 2.274", "W 1.131 3.281 2.268", "W 1.131 3.281 -2.266", "W 3.411 -0.637 -2.266", "W 3.411 -0.638 2.268", "Si -3.358 -1.954 2.279", "Si -3.358 -1.954 -2.278", "Si 2.256 3.915 0.001", "Si 4.519 0.027 0.000", "Si 3.386 1.971 2.265", "Si 3.386 1.971 -2.263", "Si 0.011 0.006 -4.546"]}, "run_times": ["r²SCAN relaxation of the perfect crystal, in the DFT code (3 atoms): 45 s on 8 vCPUs (AMD EPYC).", "a search of a boundary's structures on the learned potential PET-MAD (33 atoms): 40 s on 16 vCPUs (Intel Xeon).", "r²SCAN relaxation of a fault, with single points of it and of the perfect crystal, in the DFT code (33 atoms): 418 s on 16 vCPUs (AMD EPYC).", "a search of a guest's sites and forms on the learned potential PET-MAD (132 atoms): 34 s on 16 vCPUs (AMD EPYC).", "r²SCAN runs of the wide cell without a guest, in the DFT code, 2 runs (132 atoms): 132 to 252 s each on 16 vCPUs (AMD EPYC).", "r²SCAN relaxation and single point of a guest at one site, in the DFT code, 5 runs (132 atoms): 555 to 883 s each on 16 vCPUs (AMD EPYC, Intel Xeon, Intel Xeon 6975P-C).", "PBEsol search for the perfect crystal's volume, in the DFT code (3 atoms): 11 s on 8 vCPUs (AMD EPYC).", "PBEsol single points on r²SCAN's structures, in the DFT code, 3 runs (132 atoms): 481 to 1,131 s each on 16 vCPUs (Intel Xeon, Intel Xeon 6975P-C).", "RPBE search for the perfect crystal's volume, in the DFT code (3 atoms): 21 s on 8 vCPUs (AMD EPYC).", "RPBE single points on r²SCAN's structures, in the DFT code, 3 runs (132 atoms): 636 to 1,146 s each on 16 vCPUs (Intel Xeon)."]}